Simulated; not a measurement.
{"material": "P6₃/mmc Ta₂AlC(0001) on Cmc2₁ ZrGeTe₄(010)", "family": "metals on semiconductors and insulators", "design": {"substrate": "ZrGeTe4", "film": "Ta2AlC", "fit": 1}, "method": "One abrupt interface between two stoichiometric slabs in vacuum, at 0 K, with the film strained to the substrate. Indices are on the axes of each space group's standard setting. Each crystal was relaxed beforehand in r²SCAN+rVV10 in VASP. The learned potential PET-MAD ranked its faces and endings, and with D3 chose the arrangement, and but for magnetic metals and some other magnets set the film's thinning and inner displacements and each slab's far face, which DFT holds as they are. r²SCAN+rVV10 in our DFT code (PAW, 480 eV, dipole correction) relaxed up to 6 Å on each side of the interface, and the same atoms of each slab alone, for up to three pairs of endings. The values are those of the pair with the highest work of separation less the cost of its two cuts, which is the potential's less what the bare slabs gain in DFT. Band edges are those of the unstrained bulk crystals in HSE06, plus any spin–orbit shift from r²SCAN in VASP, lined up by the atoms' potentials in each slab's middle, and followed to the interface along any field there.", "check_against_measurements": {"summary": "The barriers were compared with published measurements on 249 pairs, whatever face was measured and with a pair's two barriers related by its measured gap, and were 0.45 eV off for electrons and 0.53 for holes (root mean square), with the largest misses on wide gaps. Their differences between two substrates under one metal beat predicting none, though for electrons only narrowly without the gaps of over 5 eV, but those between two metals on one substrate didn't: they were 0.44 eV off against 0.38, though 70% of those measured at 0.2 eV or more had the right sign. The works were compared with those of 62 pairs, mostly from liquid drops on ceramics or glass and then raised by 28% (the median by which the solid metals' calculated surface energies exceed their liquids' measured surface tensions), and were 0.76 J/m² too high on average, most of all on nitrides, SiC and diamond, and their differences were worse than predicting none (1.04 against 0.54 J/m²). The dipole is unchecked. Where two metals' barriers were calculated to differ by 0.65 eV or more, the measured difference was typically a third of that, so a ranking of metals is the calculation's, and may not hold in real contacts. The 25 electron barriers that were calculated at 0.6 eV or less, with 1.5 eV or more for holes, were 0.5 eV too low on average. About a fifth of the library was added after this comparison: most of its magnets, ordered alloys and semimetals, every crystal of over 24 atoms, and those with Pr, Nd or a noble gas. Eleven electron barriers with those metals, seven of them Cr's, were then 0.77 eV off, or 0.43 without Cr on BN, which was 2.2 eV too low. Three more were stopped unfinished.", "properties": {"electron barrier": {"bar": "missed, with an error in a change of substrate of 0.63 eV, against a bar of 0.40 and 1.31 for predicting no change", "least_change_taken_as_resolved": "0.65 eV"}, "hole barrier": {"bar": "missed, with an error in a change of substrate of 0.80 eV, against a bar of 0.40 and 1.71 for predicting no change", "least_change_taken_as_resolved": "0.8 eV"}}, "failed": {"a barrier's change between two metals on one substrate": "an error of 0.44 eV, against a bar of 0.40 and 0.38 for predicting no change", "work of separation": "an error in a change of 1.04 J/m², against a bar of 0.45 and 0.54 for predicting no change"}}, "known_limit": "Against measurements of liquid metals on crystals with a gap, this method's works of separation did worse than predicting no change. They are those of ideal, clean faces, and can be many times the measured ones, above all on diamond, SiC and nitrides. Our DFT code often warns that a k-mesh, which is shifted off Γ, lacks the crystal's symmetry. For 107 bulk crystals with that warning, the HSE06 gaps were within 0.1 eV of VASP's. Its effect on the slabs is untested.", "warnings": ["Spin–orbit coupling may close or invert ZrGeTe₄'s gap, which these edges don't allow for, so they may be out by a few tenths of an eV.", "Nothing tests how far the two crystals would react in time, or whether this interface could be grown. Other faces, endings or oxygen contents can give very different values."], "caution": "Some of these results are doubtful; see the notes after them.", "substrate": {"formula": "ZrGeTe4", "space_group": "Cmc2_1", "lattice_lengths_A": [3.995, 16.255, 11.091], "face": "(010)", "cells_in_the_ending": 1, "outer_planes_before_relaxing": "Te, Te at 1.3 Å, Te at 1.7 Å, Zr at 2.2 Å", "on_the_relaxed_bare_face": "each element's outermost atom lies at a depth of 0.0 Å for Te, 2.2 Å for Zr and 3.4 Å for Ge", "hse06_gap_eV": 0.64, "r2scan_rvv10_gap_without_spin_orbit_coupling_eV": 0.45, "spin_orbit_coupling_included": true, "bare_ionisation_energy_eV": 4.75, "bare_electron_affinity_eV": 4.12}, "film": {"formula": "Ta2AlC", "space_group": "P6_3/mmc", "lattice_lengths_A": [3.068, 3.068, 13.912], "face": "(0001)", "cells_in_the_ending": 1, "outer_planes_before_relaxing": "Ta, C at 1.3 Å, Ta at 2.5 Å", "on_the_relaxed_bare_face": "each element's outermost atom lies at a depth of 0.0 Å for Ta, 1.2 Å for C and 4.7 Å for Al", "note": "The lattice lengths are the unstrained crystal's, and the bare levels the strained film's.", "bare_work_function_eV": 5.14}, "fit": "11 cells of Ta₂AlC(0001) on 2 of ZrGeTe₄(010), with [5-4-10] along [100], in 88.6 Å² and 160 atoms; the film is strained by +2.2% and −3.3% in the plane and +0.8% along its normal", "values": {"electron_barrier_eV": 0.28, "hole_barrier_eV": 0.36, "work_of_separation_J_per_m2": 2.35, "shortest_distance_across_A": 2.65, "interface_dipole_eV": 0.75}, "standard_errors": {}, "definitions": {"electron_barrier_eV": "The substrate's conduction edge less the Fermi level.", "hole_barrier_eV": "The Fermi level less the substrate's valence edge.", "work_of_separation_J_per_m2": "The energy to part the interface into two relaxed slabs, with the film still strained.", "shortest_distance_across_A": "The shortest distance between an atom of the substrate and one of the film.", "interface_dipole_eV": "How far joining raises the film's levels against the substrate's, from where a common vacuum level puts them."}, "search": ["the learned potential PET-MAD, with D3's dispersion, relaxed 32 placings of 2 pairs of endings, and has a work of separation of 2.55 J/m² for this one", "ZrGeTe₄ ends, before relaxing and in one cell of its face, in Te, Te at 1.3 Å, Te at 1.7 Å, Zr at 2.2 Å", "Ta₂AlC ends, before relaxing and in one cell of its face, in Ta, C at 1.3 Å, Ta at 2.5 Å"], "other_endings": [], "bonding": "shortest distance across 2.65 Å (Ta–Te, the film's atom first); contacts within 1.17 times their covalent radii and 0.7 Å of both atoms' shortest: Ta–Te 20.3 per nm² at 2.65–3.19 Å", "structure": {"cell_A": [[7.99, 0.0, 0.0], [0.0, 11.091, 0.0], [0.0, 0.0, 50.4]], "symbols": "Te Te Te Zr Te Ge Ge Te Zr Te Te Te Te Te Te Zr Te Ge Ge Te Zr Te Te Te Te Te Te Zr Te Ge Ge Te Zr Te Te Te Te Te Te Zr Te Ge Ge Te Zr Te Te Te Te Te Te Zr Te Ge Ge Te Zr Te Te Te Te Te Te Zr Te Ge Ge Te Zr Te Te Te Al Ta C Ta Al Ta C Ta Al Ta C Ta Al Ta C Ta Al Ta C Ta Al Ta C Ta Al Ta C Ta Al Ta C Ta Al Ta C Ta Al Ta C Ta Al Ta C Ta Al Ta C Ta Al Ta C Ta Al Ta C Ta Al Ta C Ta Al Ta C Ta Al Ta C Ta Al Ta C Ta Al Ta C Ta Al Ta C Ta Al Ta C Ta Al Ta C Ta", "substrate_atoms": 72, "positions_from_the_learned_potential_A": [[4.0, 10.73, 6.8], [4.0, 2.08, 8.04], [1.99, 8.04, 8.4], [2.0, 0.02, 8.93], [2.0, 4.7, 10.04], [3.99, 7.69, 10.16], [2.0, 2.13, 10.84], [4.0, 10.26, 10.96], [4.0, 5.55, 12.07], [4.0, 2.52, 12.59], [2.0, 7.61, 12.92], [2.0, 5.22, 14.25], [2.0, 10.76, 14.85], [2.0, 2.07, 16.18], [0.0, 8.07, 16.51], [4.0, 0.01, 17.03], [0.0, 4.7, 18.16], [2.0, 7.66, 18.26], [0.0, 2.12, 18.97], [2.0, 10.24, 19.06], [2.0, 5.55, 20.2], [2.0, 2.52, 20.72], [4.0, 7.61, 21.05], [4.0, 5.22, 22.38], [4.0, 10.76, 22.97], [4.0, 2.07, 24.31], [2.0, 8.07, 24.64], [2.03, 11.08, 25.11], [1.88, 4.84, 26.43], [3.98, 7.66, 26.43], [1.23, 2.24, 26.93], [4.05, 10.24, 27.06], [3.86, 5.59, 28.55], [6.12, 0.42, 29.72], [1.9, 7.72, 29.45], [1.79, 3.53, 29.56], [0.01, 10.73, 6.8], [0.0, 2.08, 8.04], [5.99, 8.04, 8.4], [5.99, 0.02, 8.93], [5.99, 4.7, 10.04], [7.99, 7.69, 10.16], [5.99, 2.13, 10.84], [0.0, 10.26, 10.96], [7.99, 5.55, 12.07], [7.99, 2.52, 12.59], [5.99, 7.61, 12.92], [5.99, 5.22, 14.25], [5.99, 10.76, 14.85], [5.99, 2.07, 16.18], [4.0, 8.07, 16.51], [7.99, 0.01, 17.03], [4.0, 4.7, 18.16], [5.99, 7.66, 18.26], [4.0, 2.12, 18.97], [5.99, 10.24, 19.06], [5.99, 5.55, 20.2], [5.99, 2.52, 20.72], [7.99, 7.61, 21.05], [7.99, 5.22, 22.38], [7.99, 10.76, 22.97], [7.99, 2.07, 24.31], [5.99, 8.07, 24.64], [5.98, 11.08, 25.09], [5.95, 4.85, 26.4], [7.98, 7.65, 26.42], [6.67, 2.24, 26.88], [0.03, 10.26, 27.09], [7.88, 5.67, 28.6], [2.4, 0.16, 29.75], [5.94, 7.64, 29.46], [5.77, 3.71, 29.51], [7.72, 1.18, 43.6], [6.51, 2.51, 41.36], [6.04, 0.82, 40.11], [7.75, 1.15, 38.83], [6.56, 2.48, 36.6], [7.77, 1.17, 34.39], [6.05, 0.8, 33.15], [6.49, 2.45, 31.88], [1.91, 3.19, 43.6], [0.7, 4.53, 41.36], [0.23, 2.84, 40.11], [1.94, 3.17, 38.83], [0.75, 4.5, 36.6], [1.95, 3.19, 34.37], [0.2, 2.87, 33.14], [0.65, 4.55, 31.9], [4.81, 2.19, 43.6], [3.61, 3.52, 41.36], [3.14, 1.83, 40.11], [4.84, 2.16, 38.83], [3.66, 3.49, 36.6], [4.83, 2.17, 34.35], [3.13, 1.87, 33.08], [3.64, 3.59, 31.79], [1.18, 6.22, 43.6], [7.97, 7.55, 41.36], [7.5, 5.87, 40.11], [1.21, 6.2, 38.83], [0.02, 7.52, 36.6], [1.2, 6.2, 34.36], [7.47, 5.9, 33.1], [7.97, 7.52, 31.73], [4.09, 5.21, 43.6], [2.88, 6.55, 41.36], [2.41, 4.86, 40.11], [4.11, 5.19, 38.83], [2.93, 6.52, 36.6], [4.13, 5.19, 34.33], [2.4, 4.86, 33.07], [2.88, 6.54, 31.84], [6.99, 4.2, 43.6], [5.79, 5.54, 41.36], [5.32, 3.85, 40.11], [7.02, 4.18, 38.83], [5.83, 5.51, 36.6], [6.99, 4.2, 34.37], [5.33, 3.87, 33.08], [5.79, 5.58, 31.7], [0.46, 9.24, 43.6], [7.24, 10.58, 41.36], [6.77, 8.89, 40.11], [0.48, 9.22, 38.83], [7.29, 10.55, 36.6], [0.49, 9.19, 34.35], [6.77, 8.88, 33.1], [7.27, 10.58, 31.94], [3.36, 8.24, 43.6], [2.15, 9.57, 41.36], [1.68, 7.88, 40.11], [3.39, 8.21, 38.83], [2.2, 9.54, 36.6], [3.38, 8.21, 34.37], [1.67, 7.85, 33.1], [2.15, 9.53, 31.85], [6.27, 7.23, 43.6], [5.06, 8.56, 41.36], [4.59, 6.87, 40.11], [6.29, 7.2, 38.83], [5.11, 8.53, 36.6], [6.29, 7.2, 34.36], [4.59, 6.89, 33.07], [5.06, 8.59, 31.91], [2.63, 0.17, 43.6], [1.43, 1.5, 41.36], [0.96, 10.91, 40.11], [2.66, 0.15, 38.83], [1.48, 1.47, 36.6], [2.67, 0.16, 34.38], [0.99, 10.91, 33.12], [1.43, 1.56, 31.89], [5.54, 10.25, 43.6], [4.33, 0.5, 41.36], [3.86, 9.9, 40.11], [5.57, 10.23, 38.83], [4.38, 0.47, 36.6], [5.56, 10.23, 34.4], [3.84, 9.92, 33.12], [4.32, 0.5, 31.85]], "relaxed_positions_A": [[4.0, 10.73, 6.8], [4.0, 2.08, 8.04], [1.99, 8.04, 8.4], [2.0, 0.02, 8.93], [2.0, 4.7, 10.04], [3.99, 7.69, 10.16], [2.0, 2.13, 10.84], [4.0, 10.26, 10.96], [4.0, 5.55, 12.07], [4.0, 2.52, 12.59], [2.0, 7.61, 12.92], [2.0, 5.22, 14.25], [2.0, 10.76, 14.85], [2.0, 2.07, 16.18], [0.0, 8.07, 16.51], [4.0, 0.01, 17.03], [0.0, 4.7, 18.16], [2.0, 7.66, 18.26], [0.0, 2.12, 18.97], [2.0, 10.24, 19.06], [2.0, 5.55, 20.2], [2.0, 2.52, 20.72], [4.0, 7.61, 21.05], [4.0, 5.22, 22.38], [4.0, 10.76, 22.97], [4.0, 2.07, 24.31], [2.0, 8.07, 24.64], [2.01, 11.1, 25.12], [1.82, 4.87, 26.45], [3.97, 7.65, 26.43], [1.23, 2.31, 26.99], [4.06, 10.24, 27.06], [3.81, 5.55, 28.54], [6.19, 0.45, 29.77], [1.85, 7.65, 29.47], [1.71, 3.49, 29.65], [0.01, 10.73, 6.8], [0.0, 2.08, 8.04], [5.99, 8.04, 8.4], [5.99, 0.02, 8.93], [5.99, 4.7, 10.04], [7.99, 7.69, 10.16], [5.99, 2.13, 10.84], [0.0, 10.26, 10.96], [7.99, 5.55, 12.07], [7.99, 2.52, 12.59], [5.99, 7.61, 12.92], [5.99, 5.22, 14.25], [5.99, 10.76, 14.85], [5.99, 2.07, 16.18], [4.0, 8.07, 16.51], [7.99, 0.01, 17.03], [4.0, 4.7, 18.16], [5.99, 7.66, 18.26], [4.0, 2.12, 18.97], [5.99, 10.24, 19.06], [5.99, 5.55, 20.2], [5.99, 2.52, 20.72], [7.99, 7.61, 21.05], [7.99, 5.22, 22.38], [7.99, 10.76, 22.97], [7.99, 2.07, 24.31], [5.99, 8.07, 24.64], [6.0, 11.1, 25.09], [5.91, 4.87, 26.38], [7.96, 7.68, 26.44], [6.66, 2.31, 26.88], [0.04, 10.29, 27.11], [7.8, 5.64, 28.62], [2.47, 0.15, 29.78], [5.78, 7.57, 29.49], [5.73, 3.71, 29.54], [7.74, 1.16, 43.64], [6.54, 2.5, 41.41], [6.07, 0.81, 40.15], [7.77, 1.14, 38.88], [6.58, 2.47, 36.64], [7.78, 1.14, 34.42], [6.06, 0.8, 33.19], [6.5, 2.47, 31.91], [1.93, 3.18, 43.64], [0.72, 4.51, 41.41], [0.25, 2.82, 40.15], [1.96, 3.16, 38.88], [0.77, 4.48, 36.64], [1.95, 3.17, 34.41], [0.23, 2.85, 33.17], [0.67, 4.55, 31.98], [4.84, 2.17, 43.64], [3.63, 3.5, 41.41], [3.16, 1.82, 40.15], [4.86, 2.15, 38.88], [3.68, 3.48, 36.64], [4.84, 2.16, 34.4], [3.14, 1.85, 33.14], [3.65, 3.56, 31.87], [1.2, 6.2, 43.64], [7.99, 7.54, 41.41], [7.52, 5.85, 40.15], [1.23, 6.18, 38.88], [0.05, 7.51, 36.64], [1.22, 6.19, 34.41], [7.48, 5.87, 33.15], [7.97, 7.5, 31.82], [4.11, 5.2, 43.64], [2.9, 6.53, 41.41], [2.43, 4.84, 40.15], [4.14, 5.17, 38.88], [2.95, 6.5, 36.64], [4.13, 5.18, 34.38], [2.42, 4.86, 33.12], [2.89, 6.55, 31.89], [7.02, 4.19, 43.64], [5.81, 5.52, 41.41], [5.34, 3.83, 40.15], [7.04, 4.16, 38.88], [5.86, 5.49, 36.64], [7.01, 4.18, 34.41], [5.32, 3.86, 33.13], [5.82, 5.56, 31.77], [0.48, 9.23, 43.64], [7.26, 10.56, 41.41], [6.79, 8.87, 40.15], [0.51, 9.21, 38.88], [7.31, 10.53, 36.64], [0.51, 9.19, 34.4], [6.79, 8.86, 33.16], [7.27, 10.56, 31.98], [3.38, 8.22, 43.64], [2.18, 9.55, 41.41], [1.71, 7.87, 40.15], [3.41, 8.2, 38.88], [2.23, 9.53, 36.64], [3.39, 8.2, 34.4], [1.67, 7.85, 33.13], [2.17, 9.53, 31.89], [6.29, 7.21, 43.64], [5.08, 8.55, 41.41], [4.61, 6.86, 40.15], [6.32, 7.19, 38.88], [5.13, 8.52, 36.64], [6.31, 7.18, 34.4], [4.6, 6.87, 33.11], [5.08, 8.58, 31.97], [2.66, 0.15, 43.64], [1.45, 1.49, 41.41], [0.98, 10.89, 40.15], [2.68, 0.13, 38.88], [1.5, 1.46, 36.64], [2.68, 0.14, 34.41], [0.99, 10.9, 33.16], [1.45, 1.55, 31.92], [5.56, 10.24, 43.64], [4.36, 0.48, 41.41], [3.89, 9.88, 40.15], [5.59, 10.21, 38.88], [4.4, 0.45, 36.64], [5.57, 10.21, 34.44], [3.86, 9.9, 33.15], [4.33, 0.5, 31.92]], "largest_force_eV_per_A": 0.074}, "notes_on_the_results": {"warnings": ["The joined cell has rearranged, moving an atom of Te in ZrGeTe₄ by 3.5 Å, and another search could end elsewhere.", "The crystals have begun to react or mix, and the values include that. These atoms have lost at least half of their shortest bonds to their own crystal, and are bonded to the other: 2 Te of ZrGeTe₄ (from Ge to Ta)."]}, "run_times": ["structure search with the learned potential PET-MAD and D3 (160 atoms): 357 s on 16 vCPUs (AMD EPYC).", "r²SCAN+rVV10 potentials and edges of a bulk crystal in our DFT code (12 atoms): 12 s on 16 vCPUs (AMD EPYC).", "HSE06 band edges of a bulk crystal in our DFT code (12 atoms): 29 s on 16 vCPUs (AMD EPYC).", "r²SCAN+rVV10 relaxation of a slab in our DFT code, 3 runs (72 to 160 atoms): 70 to 436 s each on 16 vCPUs (AMD EPYC).", "r²SCAN+rVV10 single point of a slab in our DFT code (160 atoms): 265 s on 60 vCPUs (Intel Xeon).", "r²SCAN+rVV10 single point of a slab in our DFT code, 2 runs (72 to 88 atoms): 100 to 109 s each on 16 vCPUs (AMD EPYC)."]}